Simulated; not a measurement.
{"reaction": "RhCl(CO)2 + BBr3 → RhBr(CO)2 + BBr2Cl", "what": "Exchange of ligands in the gas: Cl on Rh changes places with Br on the B of BBr3.", "about": "One reaction of two uncharged molecules in the gas. The first is a precursor for atomic layer or chemical vapour deposition, a fragment of one or the product of its earlier exchanges, and the other a co-reactant, etchant, by-product or radical that it may meet. Such reactions run where doses overlap, and are only analogues of those on a surface. The reaction was listed by rule, so the same pair may react faster in another way, and its molecules may never have been made. Each is taken as a monomer, though some, such as BH3 and many of Al's, dimerise. Formulas show which atoms are joined, and no multiple bonds.", "method": {"program": "PySCF 2.15.1, in Gaussian basis sets with density fitting. Elements beyond Kr have scalar-relativistic core potentials, and lighter ones no relativity.", "search": "The learned potential OrbMol-v2 searched each molecule's shapes, conformers and spins. It sought the path from random guesses with the bonds half made, and by drawing the free molecules together, and followed each saddle down on both sides. Isomers of one complex are taken to interconvert freely.", "structures": "The lowest few forms of each molecule and the lowest path's saddles were relaxed in ωB97X-D3(BJ), in def2-TZVP with def2-SVP on C and H. So were that path's intermediates, and the reactants' complex and the deepest one where the potential binds them by over 34 kJ/mol, in one whole spin. That functional also gave the harmonic vibrations (by finite differences), the dipoles, the Mayer bond orders and the Hirshfeld charges, whose free atoms are spherical, spin-restricted Hartree–Fock ones.", "energies": "Single points on those structures in def2-TZVPD, with no counterpoise correction. ωB97M-V is the main method, and each molecule has the spin that is lowest in it. Open shells are unrestricted, and so is a singlet saddle, pair's complex or molecule with a partly filled d shell, where ωB97X-D3(BJ) finds that lower. Those states were tested for stability only in that functional, from which the others start. The d⁰ molecules of Cr, Ru and Os were tested too, unless a doubt says otherwise, but are taken as open shells only where all four functionals prefer that by 8 kJ/mol or more, since exact exchange favours it. Other singlet molecules are restricted and untested. r²SCAN has no exact exchange, and usually puts barriers too low. Spin–orbit coupling is left out, but for the levels of free O, OH and halogen atoms, which are from separate first-order PBE0 runs in our DFT code.", "CCSD(T)": "On restricted Hartree–Fock orbitals with a frozen core, in def2-TZVPP, plus MP2's change on going to def2-QZVPP. It isn't extrapolated to a complete basis. Transition metals' outer s and p shells, and the d shells of Ga to Br and In to I, are correlated in these valence bases with no counterpoise correction, which overbinds their saddles and complexes (by up to 26 kJ/mol, or 39%, in a few tests in MP2).", "thermal_terms": "Ideal gases at 1 bar, of rigid rotors with unscaled harmonic vibrations, each in one conformer. The entropy of modes under about 100 cm⁻¹ is damped by Grimme's formula. All the methods share these terms.", "rates": "Transition-state theory from the free reactants over each saddle, with Eckart's tunnelling. That is in series with their meeting, as hard spheres 5 Å across, and with the products' parting, by detailed balance with such a meeting (or for a single product, with its falling apart at kT/h). They're forward rates, in the limit of high pressure, with any complex in a steady state. An error of 10 kJ/mol changes one eightfold at 300 °C. The shared entropies' error can be tenfold too, and isn't in the spread."}, "known_errors": ["Against measurements on small molecules, ωB97M-V missed three of our five marks. Its reaction enthalpies are off by 7 kJ/mol on average (8%) in 27 cases with no transition metal, which passed, and by 20 (24%) in 14 with one, which missed. Its 16 rates of abstraction are off threefold on average, which passed. Its 12 other rates are off twentyfold, and their changes between like cases by 106%, which missed. The worst are its only two of transition metals: Ti(NMe2)4 with NH3 is ten million times too slow, for no known reason, and Fe(CO)4 with H2, which changes spin, 20,000 times too fast. Its 20 activation energies are off by 7 kJ/mol (42%), which missed. In that order CCSD(T), which lacks that Ti case, is off by 6%, 16%, elevenfold, eightfold and 21%. Four more cases have no calculated rate. Nearly all the rates are of silanes and germanes, and none is of Mo, W, Ru, Rh or Ir, nor of an exchange between centres, a silylation, an addition to an oxo or a transfer of O.", "In 47 random cases with a rate, most of them small, a separate search from other random starts gave one over ten times higher in 1 (2%), by 300,000 times, and over ten times lower in 2.", "DFT refines only the potential's lowest saddle for a stage, unless that fails. "], "molecules": {"RhCl(CO)2": {"spin": "singlet", "reacting_bonds": ["Rh–Cl 2.24 Å, order 0.84"], "charges_e": ["Rh +0.27"], "dipole_D": 3.4, "symmetry_number": 1}, "BBr3": {"spin": "singlet", "reacting_bonds": ["B–Br 1.89 Å, order 1.38"], "charges_e": ["B +0.09"], "dipole_D": 0.0, "symmetry_number": 6}, "RhBr(CO)2": {"spin": "singlet", "reacting_bonds": ["Rh–Br 2.37 Å, order 0.84"], "charges_e": ["Rh +0.24"], "dipole_D": 3.34, "symmetry_number": 1}, "BBr2Cl": {"spin": "singlet", "reacting_bonds": ["B–Cl 1.73 Å, order 1.36"], "charges_e": ["B +0.11"], "dipole_D": 0.04, "symmetry_number": 2}}, "reaction_enthalpy_at_298_K_kJ_mol": {"ωB97M-V": -29.9, "PW6B95-D3(BJ)": -29.9, "PBE0-D3(BJ)": -29.4, "r²SCAN-D4": -27.9, "CCSD(T)": -28.7, "range": "2.0 kJ/mol, 7% of their mean size", "signs": "agree"}, "of_which_zero_point_kJ_mol": 0.6, "reaction_entropy_at_298_K_J_mol_K": 7.6, "ωB97M-V_reaction_free_energy_at_1_bar_kJ_mol": {"100 °C": -32.7, "200 °C": -33.3, "300 °C": -33.9, "400 °C": -34.5}, "paths": [{"whole_spin": "singlet", "tries": 64, "path": "The lowest found. A lower one may exist.", "stages": [{"no_barrier": "On the potential the free reactants can fall together into an intermediate with both the old and the new bonds with no barrier. ωB97X-D3(BJ) single points at 27 places on that approach, from +1 to -155 kJ/mol over those molecules in their lowest spins, show none over 4 kJ/mol, though one between two of them wouldn't show, and that functional and basis tend to bind more than ωB97M-V does."}, {"no_barrier": "On the potential the free products can fall together into an intermediate with both the old and the new bonds with no barrier. ωB97X-D3(BJ) single points at 23 places on that approach, from +1 to -121 kJ/mol over those molecules in their lowest spins, show none over 4 kJ/mol, though one between two of them wouldn't show, and that functional and basis tend to bind more than ωB97M-V does."}], "lowest_complexes_found": [{"what": "the products' complex", "enthalpy_over_the_free_reactants_at_298_K_kJ_mol": {"ωB97M-V": -138.1, "PW6B95-D3(BJ)": -132.0, "PBE0-D3(BJ)": -138.4, "r²SCAN-D4": -124.4, "range": "14.0 kJ/mol, 11% of their mean size", "signs": "agree"}, "entropy_at_298_K_J_mol_K": -179.1, "parting": ["Rh–Cl 4.51 Å, order 0.00", "B–Br 2.10 Å, order 0.84"], "forming": ["Rh–Br 2.48 Å, order 0.55", "B–Cl 1.78 Å, order 1.28"], "other_bonds_between_the_two": ["Rh–Br 2.48 Å, order 0.55"], "charge_on_the_first_reactants_atoms_e": 0.1}, {"what": "an intermediate with both the old and the new bonds", "enthalpy_over_the_free_reactants_at_298_K_kJ_mol": {"ωB97M-V": -124.1, "PW6B95-D3(BJ)": -116.5, "PBE0-D3(BJ)": -122.6, "r²SCAN-D4": -109.9, "range": "14.2 kJ/mol, 12% of their mean size", "signs": "agree"}, "entropy_at_298_K_J_mol_K": -173.6, "parting": ["Rh–Cl 2.38 Å, order 0.50", "B–Br 2.10 Å, order 0.83"], "forming": ["Rh–Br 2.48 Å, order 0.56", "B–Cl 1.92 Å, order 0.85"], "charge_on_the_first_reactants_atoms_e": 0.21}, {"what": "the reactants' complex", "enthalpy_over_the_free_reactants_at_298_K_kJ_mol": {"ωB97M-V": -69.5, "PW6B95-D3(BJ)": -71.2, "PBE0-D3(BJ)": -73.0, "r²SCAN-D4": -77.4, "range": "7.9 kJ/mol, 11% of their mean size", "signs": "agree"}, "entropy_at_298_K_J_mol_K": -175.5, "parting": ["Rh–Cl 2.29 Å, order 0.96", "B–Br 2.04 Å, order 0.87"], "forming": ["Rh–Br 2.50 Å, order 0.60", "B–Cl 3.50 Å, order 0.00"], "other_bonds_between_the_two": ["Rh–B 2.18 Å, order 0.67"], "charge_on_the_first_reactants_atoms_e": 0.12}]}], "rates": {"no_saddle": "The methods enter only by the reaction's free energy, so their agreement says nothing of the rate's error.", "°C": [100, 200, 300, 400], "log10_rate_constant_cm3_per_molecule_and_s": {"hard spheres": [-9.7, -9.6, -9.6, -9.5]}, "ωB97M-V_log10_chance_per_collision": [0.0, 0.0, 0.0, 0.0], "ωB97M-V_limited_at_300_°C_by": "the reactants' meeting, so this is only a ceiling, and the need to line up can make the real rate far lower"}, "run_times": ["search over shapes, conformers and spins, with the learned potential OrbMol-v2, 4 runs (4 to 6 atoms): 12 to 28 s each on 4 vCPUs (AMD EPYC).", "ωB97X-D3(BJ) relaxations and vibrations, and single points in four functionals, in PySCF, 2 runs (6 atoms): 1,587 to 1,873 s each on 16 vCPUs (AMD EPYC).", "ωB97X-D3(BJ) relaxations and vibrations, and single points in four functionals, in PySCF, 2 runs (4 atoms): 113 to 130 s each on 8 vCPUs (AMD EPYC).", "search for a reaction's path, with the learned potential OrbMol-v2 (10 atoms): 189 s on 16 vCPUs (AMD EPYC).", "ωB97X-D3(BJ) single points along a path, in PySCF, 2 runs (10 atoms): 1,522 to 2,787 s each on 16 vCPUs (AMD EPYC).", "ωB97X-D3(BJ) relaxation of a complex, its vibrations, and single points in four functionals, in PySCF, 3 runs (10 atoms): 1,430 to 3,553 s each on 16 vCPUs (AMD EPYC).", "CCSD(T) in a triple-zeta basis, and MP2 in that and a quadruple-zeta one, in PySCF, 3 runs (4 to 6 atoms): 172 to 564 s each on 8 vCPUs (AMD EPYC).", "CCSD(T) in a triple-zeta basis, and MP2 in that and a quadruple-zeta one, in PySCF (6 atoms): 650 s on 16 vCPUs (AMD EPYC)."]}